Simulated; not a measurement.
{"material": "amorphous As₄₆Si₁₀Se₂₂.₄S₂₁.₆", "family": "chalcogenide glasses", "design": {"Ge": 0, "As": 46, "Sb": 0, "Si": 10, "Ga": 0, "chalcogens": {"Se": 51, "S": 49}}, "nominal_atomic_percent": {"As": 46, "Si": 10, "Se": 22.44, "S": 21.56}, "method": "One small cell of this glass, which a learned potential quenched from the melt. r²SCAN-D3 in the DFT code relaxed the atoms without spin, in a cell whose volume the potential had set, and HSE06 was run on the result. A gap lies between a cell's highest filled and lowest empty levels at Γ. The gap without tail states leaves about four orbitals per hundred atoms out of each band. The formation energy is from the elements' crystals, with no correction. The quench is many orders of magnitude faster than any real melt's, and the glass has no hydrogen or pores, so a deposited film may be denser or lighter. This composition may crystallise or unmix when it is really melted. In tests r²SCAN-D3 lowered the potential's resting cells by 20 to 75 meV/atom, so the potential's structures are approximate.", "check_against_measurements": "None of these values has been checked against measurements.", "atoms_in_the_cell": {"As": 36, "S": 17, "Se": 18, "Si": 8}, "shows_crystalline_order": false, "formation_energy_ev_per_atom": -0.139, "r2scan_gap_ev": 1.361, "r2scan_gap_without_tail_states_ev": 1.825, "hse06_gap_ev": 1.812, "hse06_gap_without_tail_states_ev": 2.306, "relaxation": {"converged": true, "steps": 12, "energy_change_ev": -1.087, "largest_force_left_ev_per_angstrom": 0.05}, "structure_from_the_learned_potential": {"cubic_cell_side_angstrom": 13.239, "positions_angstrom": {"As": [[11.471, 5.882, 5.925], [0.26, 6.73, 9.538], [1.546, 6.84, 3.856], [11.925, 6.828, 12.763], [9.246, 7.784, 4.287], [10.481, 8.138, 6.397], [3.661, 10.259, 3.288], [9.355, 5.323, 4.755], [3.709, 2.329, 1.011], [5.656, 12.459, 1.937], [11.26, 8.251, 2.886], [4.403, 2.892, 6.606], [8.44, 0.775, 3.492], [6.443, 8.391, 2.088], [12.3, 1.405, 3.048], [3.913, 7.164, 11.393], [4.97, 5.92, 8.253], [5.529, 8.959, 4.332], [12.955, 5.034, 0.873], [8.099, 12.455, 1.606], [10.092, 2.463, 2.669], [7.755, 2.562, 0.129], [5.063, 0.479, 13.122], [1.394, 9.154, 2.965], [9.904, 12.348, 4.644], [4.9, 10.159, 1.159], [12.052, 3.408, 10.991], [12.407, 6.189, 3.632], [12.282, 4.649, 8.86], [5.62, 3.552, 8.711], [0.36, 9.359, 7.416], [10.416, 5.159, 11.709], [10.279, 6.018, 9.378], [8.545, 10.684, 3.332], [1.697, 0.975, 12.024], [1.897, 6.104, 1.485]], "S": [[4.875, 6.698, 2.029], [13.11, 12.492, 7.07], [0.913, 7.154, 7.399], [12.172, 9.401, 5.617], [2.156, 9.977, 6.115], [12.15, 2.106, 5.228], [3.877, 9.156, 10.229], [9.396, 0.019, 10.694], [6.538, 0.258, 9.166], [1.255, 2.372, 7.587], [11.52, 7.904, 9.561], [5.055, 3.147, 2.662], [6.448, 2.612, 5.565], [6.75, 10.844, 4.71], [3.242, 5.746, 9.743], [0.525, 0.062, 10.275], [2.036, 0.181, 4.881]], "Se": [[6.329, 7.009, 11.199], [7.918, 5.73, 6.655], [7.725, 3.302, 11.057], [11.728, 12.3, 3.115], [7.815, 4.839, 1.014], [4.387, 4.143, 12.775], [0.789, 4.202, 12.094], [6.802, 9.18, 8.069], [6.993, 10.67, 11.554], [3.424, 12.604, 8.103], [8.691, 10.628, 8.268], [10.094, 7.432, 0.967], [10.092, 2.001, 0.338], [1.496, 8.349, 0.706], [3.913, 5.202, 6.196], [9.261, 2.4, 7.908], [3.206, 2.131, 10.497], [3.162, 12.358, 12.577]], "Si": [[1.897, 12.023, 6.509], [8.201, 1.496, 9.735], [2.019, 0.928, 9.025], [5.584, 4.782, 1.37], [0.489, 1.034, 6.099], [6.022, 9.059, 10.221], [7.868, 11.973, 9.905], [7.432, 3.561, 7.179]]}}, "structure_relaxed_by_dft": {"cubic_cell_side_angstrom": 13.239, "positions_angstrom": {"As": [[11.441, 5.708, 5.816], [0.427, 7.085, 9.852], [1.452, 6.942, 4.048], [12.146, 6.782, 13.174], [9.137, 7.936, 4.493], [10.455, 7.882, 6.617], [3.718, 10.147, 3.423], [9.219, 5.443, 4.72], [3.727, 2.38, 0.855], [5.541, 12.486, 1.92], [11.119, 8.455, 3.087], [4.482, 2.852, 6.371], [8.464, 0.835, 3.375], [6.536, 8.401, 2.103], [12.347, 1.229, 2.764], [3.694, 7.061, 11.189], [4.891, 5.836, 8.103], [5.689, 8.863, 4.403], [13.007, 4.856, 1.263], [7.974, 12.558, 1.473], [10.183, 2.416, 2.51], [7.82, 2.554, 13.124], [4.875, 0.392, 13.011], [1.542, 9.069, 2.783], [9.84, 12.366, 4.513], [4.826, 10.135, 1.213], [12.269, 3.659, 11.185], [12.327, 6.375, 3.641], [12.518, 5.0, 9.113], [5.547, 3.469, 8.578], [0.296, 9.476, 7.518], [10.587, 5.251, 12.07], [10.45, 6.288, 9.76], [8.418, 10.768, 3.192], [1.36, 0.908, 11.957], [2.015, 5.78, 1.879]], "S": [[5.148, 6.538, 2.367], [13.025, 12.603, 6.868], [0.923, 7.354, 7.601], [11.898, 9.457, 5.918], [1.942, 9.981, 5.954], [12.383, 2.269, 4.838], [3.69, 9.118, 10.124], [9.515, 13.052, 10.47], [6.584, 0.293, 9.146], [1.217, 2.377, 7.543], [11.66, 8.21, 9.938], [5.054, 3.068, 2.601], [6.564, 2.566, 5.44], [6.727, 10.888, 4.69], [3.15, 5.59, 9.564], [0.349, 13.175, 10.13], [2.081, 0.221, 4.75]], "Se": [[6.153, 7.071, 11.205], [7.958, 5.689, 6.787], [8.187, 3.287, 10.83], [11.728, 12.201, 3.04], [7.975, 4.724, 0.983], [4.696, 4.126, 12.704], [0.996, 4.381, 12.39], [6.425, 9.446, 8.045], [6.806, 10.729, 11.52], [3.255, 12.533, 8.039], [8.563, 10.418, 8.308], [10.144, 7.614, 1.048], [10.121, 1.903, 0.189], [2.046, 7.896, 0.728], [3.856, 5.17, 6.042], [9.353, 2.339, 7.747], [2.968, 2.034, 10.521], [2.803, 12.395, 12.887]], "Si": [[1.807, 12.052, 6.346], [8.369, 1.391, 9.586], [1.853, 0.85, 8.945], [5.746, 4.719, 1.411], [0.536, 1.137, 5.933], [5.809, 9.116, 10.228], [7.811, 11.912, 9.836], [7.43, 3.492, 7.127]]}}, "run_times": ["a learned potential's quench at 0.5 K/ps in LAMMPS, 4 melts to a run, 4 runs (399 to 401 atoms): 4,783 to 6,299 s each on 4 vCPUs (AMD EPYC).", "a learned potential's quench of 6 small cells in LAMMPS (79 atoms): 296 s on 4 vCPUs (AMD EPYC).", "r²SCAN-D3 relaxation, 6 runs (79 to 82 atoms): 104 to 1,209 s each on 16 vCPUs (Intel Xeon).", "r²SCAN-D3 single point, 6 runs (79 to 82 atoms): 9 to 30 s each on 16 vCPUs (AMD EPYC, Intel Xeon).", "HSE06 single point, 6 runs (79 to 82 atoms): 37 to 75 s each on 16 vCPUs (Intel Xeon)."]}